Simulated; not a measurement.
{"formula": "La2Pt4In3Ge", "space_group": "P-4m2", "property": "plasma frequency and Fermi velocity", "method": {"name": "r²SCAN", "program": "The DFT code and BoltzTraP2 26.3.1", "known_error": "In our tests on 28 metals, its plasma frequencies missed the measured ones by 13% in the median and were mostly too high, most of all in the magnets Fe and FeSn, at 1.7 and 2.6 times the measured."}, "notes": ["BoltzTraP2 interpolated the bands from 243 irreducible k-points. The sums over the Fermi surface are at 300 K, without spin–orbit coupling. The plasma frequency is Drude's, unscreened. All electrons are taken to have one mean free path λ, which isn't calculated. Correlations that make electrons heavier are left out."], "structure": {"cell": {"a": 4.658, "c": 10.214}, "sites": [["La", "2g", 0, 0.5, 0.2469], ["Pt", "1a", 0, 0, 0], ["Pt", "1b", 0.5, 0.5, 0], ["Pt", "2g", 0, 0.5, 0.6167], ["In", "1c", 0.5, 0.5, 0.5], ["In", "2g", 0, 0.5, 0.8728], ["Ge", "1d", 0, 0, 0.5]], "relaxed_in": "r²SCAN", "starting_structure": "a guess, made by putting other elements into a known structure and scaling its cell"}, "values": {"plasma_frequency_eV": 4.09, "rms_fermi_velocity_1e5_m_per_s": 4.97, "resistivity_times_mean_free_path_1e-16_ohm_m2": 15.3, "lowest_plasma_frequency_eV": 2.88, "highest_plasma_frequency_eV": 4.57, "resistivity_times_mean_free_path_along_best_axis_1e-16_ohm_m2": 12.0, "resistivity_times_mean_free_path_along_worst_axis_1e-16_ohm_m2": 34.6}, "ground_state": {"method": "r²SCAN", "program": "dft", "energy_above_hull_meV_per_atom": 90, "magnetic_order": "none"}, "notes_on_the_results": {"notes": ["The plasma frequency is 4.57 eV in the ab plane and 2.88 along c, with a root mean square of 4.09. On their own k-mesh, these sums have 0.57 states per eV and atom at the Fermi level.", "The resistivity times λ is 12.0 × 10⁻¹⁶ Ω m² in the ab plane and 34.6 along c, with a harmonic mean of 15.3."]}, "run_times": {"this_property": ["r²SCAN single point with band energies (10 atoms, 196 k-points, bands at 50 k-points): 27 s on 4 vCPUs (AMD EPYC).", "r²SCAN single point with band energies, 4 runs (10 atoms, 196 k-points): from 14 s (bands at 105 k-points) to 36 s (bands at 320 k-points) on 16 vCPUs (AMD EPYC), summing to 93 s.", "BoltzTraP2, band interpolation and Boltzmann transport, 3 runs (10 atoms, 8 bands): from 5 s (50 irreducible k-points) to 5 s (243 irreducible k-points) on 4 vCPUs (AMD EPYC), summing to 15 s.", "Together these used 28 vCPU-minutes."]}}